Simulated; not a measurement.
{"property": "local vibrational modes of a defect", "host": "4H-SiC", "formula": "SiC", "defect": "C on a site of Si paired with F on a site of C", "symbol": "C_Si–F_C", "charge": "0", "space_group_of_the_host": "P6_3mc", "series": ["Local modes of C on a site of Si paired with another defect, in 4H-SiC", "Local modes of C_Si–F_C in 4H-SiC, by charge", "Local modes of C_Si–F_C(0) across hosts"], "method": "Every value is calculated by DFT, and not measured, in the plane-wave PAW program VASP 6.6.1, and is in the meta-GGA r²SCAN unless it's under another method's name. The cell has 96 sites, on the lattice of r²SCAN in our DFT code, with one mean-value k-point, a cutoff of 500 eV and the PAW files C_GW_new, F_GW_new and Si. Each run began with a rough one in PBEsol. The form and spin that it starts from were the lowest at this charge in HSE06, in a search of many sites, shapes and spins in our DFT code, on an earlier build, in which this charge is stable for some Fermi levels. That leaves out states whose carrier spreads into the host's bands. Such a search misses a lower form in about 4% of cases. r²SCAN relaxed that start, and moved each light atom (C#2 and F#1) by ±0.02 Å along three axes. The other force constants began as the perfect supercell's in r²SCAN, with guessed springs for new bonds. Those that a local mode needs were then calculated, by further moves along it, until at least 95% of it lay along calculated moves. That analysis is by our own code. To compare methods, the screened hybrid HSE06 and the GGAs PBEsol and RPBE were each set to relax the defect in that cell, and to move it there along the highest of those modes, up to three (only the highest of a degenerate set), allowing for a small change in their shape. All keep that one lattice. Each method's own would change its values. There is no dispersion term, spin–orbit coupling, temperature or zero-point expansion of the lattice.", "lab_check": "For modes of heavier atoms, r²SCAN passed a check against 45 measured lines in semiconductors, with none in an oxide. It found no mode for one. Its harmonic values of the rest were 2.0% off on average and 9% at worst, and its changes between defects in one host were 8% off, with the right sign in 269 of the 270 that were over 3%. HSE06 was about 2% off, and PBEsol and RPBE 3 to 4% too low. Over both H and heavier atoms, 45 isotope shifts were 4.6% off. Most of the measured lines were read in abstracts, reviews and tables, and no mode in a gap of the host's bands was among them.", "known_error": "In 95 defects in oxides, nitrides and other crystals with wide gaps, a cell of about twice this size changed local modes by 0.5% on average and 2.6% at most, but for one that relaxed otherwise. A 2×2×2 k-mesh changed those of about 120 defects by 0.2% on average and 3% at most. Harder PAW files at 950 eV changed 115 defects' modes by 0.5% on average and 7% at most. Moving every atom changed three defects' by at most 0.2%. A mode near a band's edge can count as local in one cell and not in another, and one can be missed if it's weakly localised, above all in a gap, or if it lies mostly on a displaced neighbour. Under 1,000 cm⁻¹ HSE06's values, which come from its forces, are now and then rough. ", "definitions": "A local mode here lies outside the perfect crystal's phonon bands (over 1% above their top, or in a gap and 2.5% clear of them), and has at least 30% of its kinetic energy on the light atoms and their neighbours. The defect's other atoms may have modes of their own, which are given apart, and only where they were calculated and lie over 2% above the bands. The point group is that of the atoms within about 3 Å of the defect, to 0.05 Å. Modes that it makes degenerate are given as one, at their mean, since the cell's shape and its k-points can split them, and can lower the point group too. Wavenumbers are harmonic unless they're called anharmonic, and are for each element's commonest isotope. Whether a mode shows in infrared absorption or Raman scattering isn't calculated. A light atom's force constants and own wavenumbers are with every other atom held, along its three principal axes, and aren't lines of a spectrum. Its quartiles are those of the wavenumbers among which its kinetic energy along that axis is shared once all atoms move. Inside the host's bands these are rough, since they rest mostly on the perfect crystal's force constants, and are no sharp lines. A small v is a vacancy.", "notes": ["PBEsol has no value for a mode that may mix strongly with others in that method, or that it found unstable."], "structure_in_r²SCAN": {"shape": "One F lies 0.76 Å from a 4-fold site of C, with 1 Si at 1.62 Å. One C lies 0.57 Å from a 4-fold site of Si, with 3 C at 1.57 to 1.58 Å. Those two atoms are 2.38 Å apart.", "point_group": "Cs", "atoms_Å": {"F#1": "0.000 0.000 0.000", "C#2": "-0.001 -1.887 1.442", "C#3": "-0.001 -1.456 2.955", "C#4": "1.360 -2.223 0.720", "C#5": "-1.363 -2.222 0.717", "Si#6": "0.001 0.374 -1.574", "C#7": "2.953 0.456 0.637", "C#8": "-2.955 0.457 0.639"}, "largest_force_left_eV/Å": 0.003}, "electrons_in_r²SCAN": {"net_spin_μB": 1, "moments_in_the_atoms'_spheres_μB": {"C#2": 0.42}, "least_gap_within_one_spin_at_the_k_point_eV": 1.56, "energies_of_other_net_spins_above_it_unrelaxed_eV": {"3 μB": 2.16}}, "top_of_the_host's_phonon_bands_in_r²SCAN": "956 cm⁻¹, from the force constants of a perfect cell of 160 sites. Those lack the long-range field of the longest longitudinal optical waves, which may lie higher, or in a gap. Without that field a gap among the optical bands can also close, and a mode in it then isn't listed.", "local_modes": [{"r²SCAN_wavenumber_cm⁻¹": 685, "degeneracy": 1, "lies": "in the gap between the host's phonon bands, from 627 to 740 cm⁻¹", "motion": "It's mostly a motion of other atoms, with under a tenth of its kinetic energy on C#2 and F#1.", "shares_of_its_kinetic_energy": {"C#3": 0.44, "C#8": 0.15, "C#7": 0.09, "C#2": 0.04}, "moves_for_a_longest_of_1": {"F#1": "0.00 0.00 0.06", "C#2": "-0.01 -0.31 -0.02", "C#3": "0.01 0.99 -0.16", "C#4": "0.03 -0.07 -0.12", "C#5": "-0.05 -0.01 -0.09", "Si#6": "0.00 -0.01 -0.08", "C#7": "0.44 -0.01 0.05", "C#8": "-0.58 -0.01 0.05"}, "changes_of_bonds_with_those_moves": {"C#2–C#3": 0.22, "F#1–Si#6": 0.13}, "isotopes_in_r²SCAN": [{"change": "¹³C in place of ¹²C at C#2", "wavenumber_cm⁻¹": 684, "shift_cm⁻¹": -1.0}, {"change": "¹³C in place of ¹²C at C#3", "no_value": "It then mixes with other modes, or no longer counts as local."}], "by_method_cm⁻¹": {"r²SCAN": 685, "HSE06": 692, "RPBE": 681}, "methods'_range_as_%_of_their_mean": 1.7}], "light_atoms_in_r²SCAN": [{"atom": "C#2", "neighbours_Å": {"C#3": 1.573, "C#4": 1.577, "C#5": 1.579}, "principal_axes": [{"axis": "-0.11 0.25 0.96", "force_constant_eV/Å²": 27.0, "own_wavenumber_cm⁻¹": 782, "quartiles_cm⁻¹": [570, 890, 940]}, {"axis": "0.99 0.03 0.11", "force_constant_eV/Å²": 26.7, "own_wavenumber_cm⁻¹": 778, "quartiles_cm⁻¹": [590, 870, 950]}, {"axis": "0.00 -0.97 0.25", "force_constant_eV/Å²": 11.9, "own_wavenumber_cm⁻¹": 520, "quartiles_cm⁻¹": [490, 500, 550]}]}, {"atom": "F#1", "neighbours_Å": {"Si#6": 1.618}, "principal_axes": [{"axis": "0.00 -0.20 0.98", "force_constant_eV/Å²": 29.1, "own_wavenumber_cm⁻¹": 645, "quartiles_cm⁻¹": [320, 760, 810]}, {"axis": "0.01 0.98 0.20", "force_constant_eV/Å²": 5.63, "own_wavenumber_cm⁻¹": 284, "quartiles_cm⁻¹": [190, 220, 320]}, {"axis": "1.00 -0.01 0.00", "force_constant_eV/Å²": 3.31, "own_wavenumber_cm⁻¹": 218, "quartiles_cm⁻¹": [160, 160, 200]}]}], "bonds_by_method_Å": {"mean from C#2 to C#3, C#4 and C#5": {"r²SCAN": 1.576, "HSE06": 1.569, "PBEsol": 1.556, "RPBE": 1.565}, "F#1–Si#6": {"r²SCAN": 1.618, "HSE06": 1.616, "PBEsol": 1.644, "RPBE": 1.646}}, "host_crystal": {"primitive_cell_Å": ["3.0779 0.0000 0.0000", "-1.5390 2.6655 0.0000", "0.0000 0.0000 10.0772"], "supercell_matrices": {"96 sites": [[4, 2, 0], [-2, 2, 0], [1, 2, 1]]}}, "run_times": ["r²SCAN relaxation, force constants and local modes, in VASP, in the small cell (96 atoms): 4,535 s on 16 vCPUs (AMD EPYC).", "HSE06 relaxation and displacements, in VASP, in the small cell (96 atoms): 1,294 s on 32 vCPUs (AMD EPYC).", "PBEsol relaxation and displacements, in VASP, in the small cell (96 atoms): 470 s on 16 vCPUs (Intel Xeon).", "RPBE relaxation and displacements, in VASP, in the small cell (96 atoms): 472 s on 16 vCPUs (AMD EPYC).", "r²SCAN single point at another spin, in VASP, in the small cell (96 atoms): 146 s on 16 vCPUs (AMD EPYC)."]}